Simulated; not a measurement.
{"series": "Adsorption of EtSH on hydroxylated HfO₂, beyond DFT", "what_changes": "its form and face", "about": "These values are gathered from the members' own records, and the series may have further members that aren't given here. A pair of members is compared in the methods that have both. The methods disagree on it if two put it in opposite orders, each by more than any stated margin, and it's otherwise too close to tell if one is within that margin. Signs are counted likewise. A percentage is null where the mean size is within the margin. Agreement between methods doesn't show that they're right.", "quantities": [{"quantity": "adsorption energy, in eV", "methods_and_checks": ["Plane-wave PAW DFT, with one adsorbate in a periodic slab's cell. A learned potential proposed the poses, r²SCAN+rVV10 relaxed the best, and the other functionals took its lowest structure, which they relaxed again on metals and left as it was elsewhere, so another form may be lower in them. Each value is for the lowest structure found in which the adsorbate stays whole, counted from the clean slab and the free adsorbate, and is negative for binding. A member that reacted in every start, or in effect in its lowest structure, is missing. Reactions weren't searched for and no barrier was calculated, so a member with no remark on a lower product may be only metastable too. Members can also differ in their cell, as each one's coverage shows, and unlike surfaces in their slab's thickness and in how fully they're ended. The methods beyond DFT are single points on r²SCAN+rVV10's structures. The RPA takes the whole slab and PBEsol's orbitals, and rSE adds renormalised single excitations. A CCSD(T)-corrected value is RPA+rSE's on the slab, or failing that r²SCAN+rVV10's, plus CCSD(T)'s difference from it on a capped cluster."], "members": [{"member": "hydroxylated monoclinic HfO₂(-111), with 2.3 terminal OH and 2.3 bridging OH per nm²", "note": "0.8 per nm²; S bonded to the surface's Hf at 2.81 Å, hydrogen-bonded; in r²SCAN+rVV10 its class is unchecked against measurements; in RPA+rSE its class is unchecked against measurements", "RPA+rSE": -1.12, "RPA": -0.92, "r²SCAN+rVV10": -1.12, "rev-vdW-DF2": -0.97, "RPBE-D3": -0.96, "HSE06-D3": -1.19, "ωB97M-V": -1.1}, {"member": "hydroxylated monoclinic HfO₂(001), with 7.6 bridging OH per nm²", "note": "0.9 per nm²; S bonded to the surface's Hf at 2.87 Å, hydrogen-bonded; in r²SCAN+rVV10 its class is unchecked against measurements; in RPA+rSE its class is unchecked against measurements", "RPA+rSE": -0.93, "RPA": -0.72, "r²SCAN+rVV10": -0.93, "rev-vdW-DF2": -0.78, "RPBE-D3": -0.73, "HSE06-D3": -0.97, "ωB97M-V": -0.93}, {"member": "amorphous HfO₂ with 6.7 OH per nm²", "note": "0.8 per nm²; S bonded to the surface's Hf at 2.97 Å, reaching below the outermost atoms; in r²SCAN+rVV10 its class is unchecked against measurements; in RPA+rSE its class is unchecked against measurements", "RPA+rSE": -0.98, "RPA": -0.74, "r²SCAN+rVV10": -0.96, "rev-vdW-DF2": -0.81, "RPBE-D3": -0.87, "HSE06-D3": -1.07, "ωB97M-V": -1.01}], "agreement": {"margin": 0.05, "all methods": {"on_each_member's_sign": {"agree": 3, "disagree": 0}, "on_each_pair's_order": {"agree": 2, "disagree": 0, "too_close_to_tell": 1}}, "RPA against RPA+rSE": {"on_each_member's_sign": {"agree": 3, "disagree": 0}, "on_each_pair's_order": {"agree": 2, "disagree": 0, "too_close_to_tell": 1}, "mean_difference": 0.217, "mean_absolute_difference_as_percent_of_the_mean_size": 21.5, "mean_absolute_difference_in_changes_between_members_as_percent_of_their_mean_size": 21.1}, "r²SCAN+rVV10 against RPA+rSE": {"on_each_member's_sign": {"agree": 3, "disagree": 0}, "on_each_pair's_order": {"agree": 2, "disagree": 0, "too_close_to_tell": 1}, "mean_difference": 0.00667, "mean_absolute_difference_as_percent_of_the_mean_size": 0.7, "mean_absolute_difference_in_changes_between_members_as_percent_of_their_mean_size": 10.5}, "rev-vdW-DF2 against RPA+rSE": {"on_each_member's_sign": {"agree": 3, "disagree": 0}, "on_each_pair's_order": {"agree": 2, "disagree": 0, "too_close_to_tell": 1}, "mean_difference": 0.157, "mean_absolute_difference_as_percent_of_the_mean_size": 15.5, "mean_absolute_difference_in_changes_between_members_as_percent_of_their_mean_size": 10.5}, "RPBE-D3 against RPA+rSE": {"on_each_member's_sign": {"agree": 3, "disagree": 0}, "on_each_pair's_order": {"agree": 2, "disagree": 0, "too_close_to_tell": 1}, "mean_difference": 0.157, "mean_absolute_difference_as_percent_of_the_mean_size": 15.5, "mean_absolute_difference_in_changes_between_members_as_percent_of_their_mean_size": 47.4}, "HSE06-D3 against RPA+rSE": {"on_each_member's_sign": {"agree": 3, "disagree": 0}, "on_each_pair's_order": {"agree": 2, "disagree": 0, "too_close_to_tell": 1}, "mean_difference": -0.0667, "mean_absolute_difference_as_percent_of_the_mean_size": 6.6, "mean_absolute_difference_in_changes_between_members_as_percent_of_their_mean_size": 26.3}, "ωB97M-V against RPA+rSE": {"on_each_member's_sign": {"agree": 3, "disagree": 0}, "on_each_pair's_order": {"agree": 2, "disagree": 0, "too_close_to_tell": 1}, "mean_difference": -0.00333, "mean_absolute_difference_as_percent_of_the_mean_size": 1.7, "mean_absolute_difference_in_changes_between_members_as_percent_of_their_mean_size": 26.3}}}]}